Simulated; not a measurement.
{"property": "nucleation of a metal on a surface: a small cluster, flat against heaped", "metal": "Ti", "atoms": 4, "substrate": "bare α-Al₂O₃(0001)", "series": ["Ti clusters on bare α-Al₂O₃(0001), by the number of atoms", "Clusters of 4 atoms on bare α-Al₂O₃(0001), by the metal", "Clusters of 4 Ti atoms, by the substrate"], "slab": "The slab was cut from the bulk crystal, with 4 Al–O₃–Al layers, of which the lowest is held. Its back is bare and relaxed. Its cell has 140 atoms.", "method": "Plane-wave PAW DFT, with a dipole correction, a 2×2 k-mesh and 0.03 eV of Gaussian smearing, from which the energies are extrapolated to none. r²SCAN+rVV10 (cutoff 570 eV) chose the structures. PBEsol (510 eV) and rev-vdW-DF2 (510 eV) relaxed those again wherever they give a value, with no wider search. All are on r²SCAN+rVV10's lattice. HSE06+D3(BJ) (510 eV) gives single points on r²SCAN+rVV10's structures. In the DFT code each final energy had a search for lower electronic states with collinear spins, which doesn't try every magnetic order. There is no spin–orbit, zero-point or thermal term, and no vibrations were calculated. The free atom is in each method's lowest state, which needn't be the real atom's.", "search": "The learned potentials PET-MAD-S v1.6.0 and PET-OMat-S v1.0.0 (with D3) and a third one relaxed 470 random, grown and altered starts, and any that split or came within 4.3 Å of its periodic image was dropped. r²SCAN+rVV10 at 450 eV on a 1×1 k-mesh shifted off Γ began to relax 18 of their low structures, and went on with 6, of which 2 had the full settings. A potential also chose some of the relaxations' steps, but every structure here ends on DFT's own forces (at most 0.06 eV/Å, or 0.08 in the other relaxed methods).", "definitions": "A cluster is heaped if an atom sits on top of others, or stands over 1.2 Å above one and clearly further from the slab, so an upright one counts. Any other is called flat, and can be tilted, puckered or even three-dimensional. Either may be a saddle. One under which a bond of the slab has parted counts apart, as reacted. Reactions, alloying and defects weren't searched for. But for their difference, the energies are of the lower of flat and heaped, and a positive binding is a gain.", "known_errors": "This method missed our own marks against measurements. In r²SCAN+rVV10, dimers' binding on metals had a median error of 47% (0.09 eV; always guessing the measured median gives 34%), too strong in 6 of 14, with the right sign in 10 of 11 changes over 0.1 eV. Lone atoms' binding, nearly all on metals, had a median error of 26% (0.53 eV; always guessing the measured median gives 15%), too strong in 21 of 26, with the right sign in 48 of 62 changes over 0.1 eV. Whether the flat cluster of six is the lower gave the observed wetting in 50 of 59 pairs, and wrongly said 'wets' in 9 and 'does not wet' in 0, while guessing that metals alone are wetted gets 50. No nitride, silica or passivated face was among these. A search of twice the effort from another seed, on 25 random pairs of this sort, ended over 0.1 eV lower for 8 of 129 structures and as much higher for 1 (by at most 1.2 eV, or 11% of that one's binding against free atoms). It found 6 forms that the first hadn't, and missed 3. With a denser mesh (and a metal one layer thicker) or a wider sheet, the binding per atom of 12 clusters of four against free atoms moved by at most 0.09 eV (2%). Heaped less flat moved by at most 0.11 eV (10% of its mean size), but for one case whose new search missed the lowest heap, by 2.0 eV.", "note": "Its flat form's atoms differ in height by 1.7 Å, so that form isn't a level layer.", "energies_eV": {"binding per atom, against lone adatoms": {"r²SCAN+rVV10": 0.55, "PBEsol": 0.99, "rev-vdW-DF2": 0.82, "HSE06+D3(BJ)": 0.4}, "binding of the last atom, against a lone adatom": {"r²SCAN+rVV10": 0.6, "PBEsol": 1.43, "rev-vdW-DF2": 1.16}, "energy per atom over the bulk metal": {"r²SCAN+rVV10": 0.96, "PBEsol": 1.22, "rev-vdW-DF2": 1.07}, "binding per atom, against free atoms": {"r²SCAN+rVV10": 3.92, "PBEsol": 4.61, "rev-vdW-DF2": 4.31, "HSE06+D3(BJ)": 3.77}, "binding against two clusters, of 2 and 2 atoms": {"r²SCAN+rVV10": 0.83, "PBEsol": 1.34, "rev-vdW-DF2": 1.43, "HSE06+D3(BJ)": 0.63}}, "agreement_on_the_sign": {"binding per atom, against lone adatoms": "all 4 methods agree"}, "forms_not_found": {"heaped": "Of the heaped structures that r²SCAN+rVV10 followed, 8 became flat."}, "structures_in_r²SCAN+rVV10": {"surface_cell_ang": [[12.58, 0.0], [-6.29, 10.89]], "flat": {"shape": "three-dimensional", "raised_atoms": 0, "distances_between_neighbours_ang": [2.44, 2.63, 2.76, 2.86, 2.95], "each_atom's_nearest_in_the_slab_ang": ["O 2.11, O 2.15, O 2.19", "O 2.16, O 2.25, O 2.28", "O 2.10, O 2.17, O 2.17", "Al 2.75"], "heights_over_the_clean_slab's_highest_atom_but_H_ang": [1.41, 1.46, 1.42, 3.14], "largest_move_of_a_slab_atom_but_H_ang": 0.62, "bader_charge_e": 2.83, "atoms'_Hirshfeld_moments_muB": [1.4, -0.6, 1.8, -1.3], "moment_of_the_cell_muB": 2.0, "highest_filled_and_lowest_empty_level_on_the_mesh_from_the_vacuum_eV": [-3.68, -2.83], "binding_within_the_cluster_lifted_off_and_frozen_eV": 5.55, "binding_of_that_frozen_cluster_to_the_slab_eV": 10.13, "distance_to_its_periodic_image_ang": 8.3, "atoms_from_its_middle_ang": ["Ti -2.12 0.93 -0.45", "Ti -0.41 -1.07 -0.40", "Ti 2.28 -0.45 -0.44", "Ti 0.24 0.58 1.29"], "nearest_slab_atoms_ang": ["O 2.08 0.94 -2.00", "O -3.25 0.11 -2.03", "O -0.72 0.47 -2.02", "O -1.44 -2.05 -2.03", "O 3.71 -0.99 -1.98", "O 1.15 -1.40 -2.03", "O -2.36 2.47 -1.98", "Al -0.34 -1.02 -3.06", "Al 0.56 1.59 -1.26", "Al -3.01 -1.53 -1.32", "Al -2.12 1.04 -3.31", "Al 1.47 -3.07 -1.30", "Al 2.36 -0.48 -3.32", "Al 5.06 0.04 -1.41"]}}, "states_in_HSE06+D3(BJ)": {"flat": {"moment_of_the_cell_muB": 2.0, "highest_filled_and_lowest_empty_level_on_the_mesh_from_the_vacuum_eV": [-3.98, -2.38]}, "clean slab": {"band_edges_from_the_vacuum_on_a_3x3_mesh_through_Gamma_eV": [-7.36, -1.19]}}, "lone_adatom": {"binding_against_the_free_atom_eV": {"r²SCAN+rVV10": 3.37, "PBEsol": 3.62, "rev-vdW-DF2": 3.48, "HSE06+D3(BJ)": 3.37}, "in_r²SCAN+rVV10": {"each_atom's_nearest_in_the_slab_ang": ["O 2.09, O 2.10, O 2.13"], "heights_over_the_clean_slab's_highest_atom_but_H_ang": [1.34], "largest_move_of_a_slab_atom_but_H_ang": 0.63, "bader_charge_e": 1.13, "atoms'_Hirshfeld_moments_muB": [1.8], "moment_of_the_cell_muB": 2.0, "highest_filled_and_lowest_empty_level_on_the_mesh_from_the_vacuum_eV": [-3.88, -2.63]}}, "free_atom's_unpaired_electrons": {"r²SCAN+rVV10": 4.0, "PBEsol": 4.0, "rev-vdW-DF2": 3.5, "HSE06+D3(BJ)": 2.0}, "bulk_metal_cohesive_energy_eV": {"r²SCAN+rVV10": 4.88, "PBEsol": 5.82, "rev-vdW-DF2": 5.38}, "clean_slab_in_r²SCAN+rVV10": {"band_edges_from_the_vacuum_on_a_3x3_mesh_through_Gamma_eV": [-6.64, -1.28]}, "other_runs": "Those of the lone adatom, the clean slab and the other references are in this pair's record of two atoms, and each smaller cluster's in its own.", "run_times": ["relaxations with a learned potential, and not DFT, 5 runs (144 atoms): 1 to 26 s each on one shared H100.", "search for a cluster's structures on the learned potential PET-MAD-S v1.6.0 (144 atoms): 1,029 s on 8 vCPUs (AMD EPYC).", "search for a cluster's structures on the learned potential PET-OMat-S v1.0.0 (144 atoms): 1,033 s on 8 vCPUs (AMD EPYC).", "r²SCAN+rVV10 points of a first look at a cluster, in the DFT code, 9 runs (144 atoms): 123 to 329 s each on 8 vCPUs (AMD EPYC).", "r²SCAN+rVV10 points of a first look at a cluster (first steps chosen on PET-OMat-S v1.0.0, corrected to them), in the DFT code, 4 runs (144 atoms): 231 to 386 s each on 8 vCPUs (AMD EPYC).", "r²SCAN+rVV10 points of a first look at a cluster (first steps chosen on PET-MAD-S v1.6.0, corrected to them), in the DFT code, 5 runs (144 atoms): 211 to 476 s each on 8 vCPUs (AMD EPYC).", "r²SCAN+rVV10 points that relax a cluster (first steps chosen on PET-OMat-S v1.0.0, corrected to them), in the DFT code, 2 runs (144 atoms): 298 to 908 s each on 8 vCPUs (AMD EPYC).", "r²SCAN+rVV10 points that relax a cluster, in the DFT code, 2 runs (144 atoms): 232 to 384 s each on 8 vCPUs (AMD EPYC).", "r²SCAN+rVV10 points that relax a cluster (first steps chosen on PET-MAD-S v1.6.0, corrected to them), in the DFT code, 2 runs (144 atoms): 262 to 537 s each on 8 vCPUs (AMD EPYC).", "r²SCAN+rVV10 points that relax a cluster, with the search for lower states, in the DFT code, 2 runs (144 atoms): 4,831 to 5,567 s each on 16 vCPUs (AMD EPYC).", "PBEsol points that relax a cluster, with the search for lower states, in the DFT code (144 atoms): 1,205 s on 16 vCPUs (AMD EPYC).", "rev-vdW-DF2 points that relax a cluster, with the search for lower states, in the DFT code (144 atoms): 1,490 s on 16 vCPUs (AMD EPYC).", "HSE06+D3(BJ) single point of a cluster on its slab, with the search for lower states, in the DFT code (144 atoms): 177 s on one H200.", "r²SCAN+rVV10 single points of a cluster lifted off its slab, with the search for lower states, in the DFT code (4 atoms): 706 s on 8 vCPUs (AMD EPYC)."]}